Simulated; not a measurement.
{"property": "segregation of a dopant, solute or vacancy to a planar fault", "host": "IrAl", "host_structure": "B2", "fault": "antiphase boundary on (1 1 0), with a shift of 1/2[1 -1 1]", "guest": "Ni on a site of Al", "series": ["Guests on sites of Al at the antiphase boundary on (1 1 0), with a shift of 1/2[1 -1 1] in B2 IrAl"], "definition": "A segregation energy is that of the cell with the guest at a site, less that with it at the reference, 11.7 Å from the fault's middle. A negative one means that the fault binds the guest. As the clean fault relaxed, its two sides moved 0.7 Å sideways from the ideal structure's.", "method": "r²SCAN, with plane waves and PAW, in a fixed periodic cell of 132 sites, in which the faults lie 23 Å apart and the guest 8.5 Å from its images. The learned potential PET-MAD, which knows no charge, relaxed 15 starts, with the guest or its neighbours pushed off each site. r²SCAN relaxed every atom, from each ideal site, keeping each start's symmetry. The plane waves faded out smoothly about a cutoff of 570 eV, with Gaussian smearing of 0.2 eV, and energies are taken to zero width. It was relaxed on 3×3×1 k-points, and its energy is on 9×8×2. The DFT code's search for lower electronic states ran on each final structure, on the coarser mesh, and included magnetic ones. PBEsol and RPBE repeated the main sites as single points on r²SCAN's structures, at 360 and 360 eV. The structures were scaled by 0.999 for PBEsol and 1.013 for RPBE, which brings the pure host to that functional's own volume. There is no spin–orbit coupling, and no vibration or temperature. Neighbours are listed out to 3.16 Å, or to 1.22 times the nearest one's distance if that is more.", "known_errors": "These segregation energies haven't been checked against measurements. Wider or longer cells, or denser k-meshes, moved the energies of ten substitutional solutes in nonmagnetic elemental metals by 0.005 eV (5%) on average, and at most by 0.02. Larger cells weren't tried in compounds. A search with three times the starts and no symmetry changed one of 13 cases drawn at random, none of them an interstitial, by over 0.01 eV. That was Ni in TiN, by 0.06, which can leave its site in several directions. A metal's expansion is an estimate, corrected by the finer mesh's stress and a guessed stiffness, and can differ by 0.05 Å from its relaxed structure's.", "doubts": ["Some of these results are doubtful; see the notes after them."], "segregation_energy_on_the_site_nearest_the_fault's_middle_eV": {"r2SCAN": 0.446, "PBEsol": 0.535, "RPBE": 0.498}, "agreement": "The methods agree on the sign. They span 0.089, or 18% of their mean size.", "lowest_site_near_the_fault": {"height_ang": 5.33, "segregation_energy_eV": {"r2SCAN": 0.305, "PBEsol": 0.328, "RPBE": 0.313}}, "sites": [{"height_ang": 1.06, "segregation_energy_eV": {"r2SCAN": 0.446, "PBEsol": 0.535, "RPBE": 0.498}, "r2SCAN": {"without_the_guest": {"neighbours_ang": "1 Ir at 2.554, 2 Ir at 2.563, 2 Ir at 2.625, 2 Ir at 2.670, 2 Al at 2.826, 1 Al at 2.950, 2 Al at 2.994, 1 Al at 3.061", "bader_charge_e": 2.23}, "neighbours_ang": "1 Ir at 2.536, 2 Ir at 2.577, 1 Ir at 2.616, 1 Ir at 2.622, 1 Al at 2.687, 1 Al at 2.695, 2 Ir at 2.746, 1 Al at 2.959, 1 Al at 2.966, 1 Al at 2.975, 1 Al at 3.124", "move_off_the_site_ang": 0.09, "bader_charge_e": 0.24, "moment_muB": 0.92, "segregation_on_the_coarser_mesh_eV": 0.42}}, {"height_ang": 3.19, "segregation_energy_eV": {"r2SCAN": 0.348, "PBEsol": 0.338, "RPBE": 0.341}, "r2SCAN": {"without_the_guest": {"neighbours_ang": "2 Ir at 2.535, 2 Ir at 2.590, 2 Ir at 2.597, 2 Ir at 2.641, 1 Al at 2.950, 2 Al at 2.994, 1 Al at 2.999, 1 Al at 3.018, 1 Al at 3.061", "bader_charge_e": 2.32}, "neighbours_ang": "2 Ir at 2.533, 2 Ir at 2.591, 2 Ir at 2.599, 2 Ir at 2.639, 1 Al at 2.922, 1 Al at 2.959, 2 Al at 2.977, 1 Al at 2.996, 1 Al at 3.049", "move_off_the_site_ang": 0.0, "bader_charge_e": 0.33, "moment_muB": 0.85, "segregation_on_the_coarser_mesh_eV": 0.315}}, {"height_ang": 5.33, "segregation_energy_eV": {"r2SCAN": 0.305, "PBEsol": 0.328, "RPBE": 0.313}, "r2SCAN": {"without_the_guest": {"neighbours_ang": "2 Ir at 2.547, 4 Ir at 2.593, 2 Ir at 2.616, 3 Al at 2.993, 1 Al at 2.999, 1 Al at 3.005, 1 Al at 3.018", "bader_charge_e": 2.33}, "neighbours_ang": "2 Ir at 2.569, 4 Ir at 2.601, 2 Ir at 2.611, 1 Al at 2.940, 1 Al at 2.959, 2 Al at 2.971, 1 Al at 2.989, 1 Al at 3.009", "move_off_the_site_ang": 0.02, "bader_charge_e": 0.34, "moment_muB": 0.93, "segregation_on_the_coarser_mesh_eV": 0.282}}, {"height_ang": 9.57, "segregation_energy_eV": {"r2SCAN": 0.03}, "r2SCAN": {"without_the_guest": {"neighbours_ang": "2 Ir at 2.579, 6 Ir at 2.593, 4 Al at 2.994, 2 Al at 3.000", "bader_charge_e": 2.33}, "neighbours_ang": "2 Ir at 2.594, 6 Ir at 2.607, 2 Al at 2.957, 3 Al at 2.965, 1 Al at 2.969", "move_off_the_site_ang": 0.01, "bader_charge_e": 0.31, "moment_muB": 0.83, "segregation_on_the_coarser_mesh_eV": 0.038}}, {"height_ang": 11.69, "role": "the reference", "stands_at_eV": 0.0, "r2SCAN": {"without_the_guest": {"neighbours_ang": "4 Ir at 2.588, 4 Ir at 2.593, 4 Al at 2.993, 2 Al at 2.998", "bader_charge_e": 2.33}, "neighbours_ang": "4 Ir at 2.602, 4 Ir at 2.608, 6 Al at 2.961", "move_off_the_site_ang": 0.0, "bader_charge_e": 0.31, "moment_muB": 0.83}}], "relaxation_volume_at_the_reference_from_the_cell's_pressure_r2SCAN_ang3": -2.2, "clean_fault_r2SCAN": {"energy_mJ_per_m2": 576, "expansion_along_the_normal_ang": 0.19, "volume_for_each_site_ang3": 13.52}, "perfect_crystal_r2SCAN": {"space_group": "Pm-3m (221)", "unstrained_cell_to_which_the_indices_refer": {"a_ang": 2.994, "b_ang": 2.994, "c_ang": 2.994, "alpha": 90.0, "beta": 90.0, "gamma": 90.0}, "bulk_modulus_at_fixed_shape_and_sites_GPa": 250}, "structures_r2SCAN": {"about": "The atoms are those nearest the guest, in Å from it, with z along the fault's normal.", "cell_ang": [[0.0, 8.467, 0.0], [-8.981, 0.0, 0.0], [-1.497, 0.723, 23.471]], "at_a_height_of_1.06_ang": ["Ni 0.000 0.000 0.000", "Ir -0.006 1.199 -2.235", "Ir 1.490 -2.092 0.196", "Ir -1.495 -2.090 0.194", "Ir 1.475 2.154 0.159", "Ir -1.483 2.157 0.156", "Al 1.457 -0.912 -2.065", "Al -1.469 -0.912 -2.067", "Ir 1.499 -0.089 2.299", "Ir -1.504 -0.089 2.296", "Al 2.958 0.002 0.100", "Al -2.964 0.003 0.100", "Al -0.004 2.000 2.202", "Al -0.003 -2.190 2.227", "Ir -0.005 -3.083 -2.195", "Ir 2.979 1.144 -2.191", "Ir -2.988 1.146 -2.191", "Al 1.500 3.315 -2.118", "Al -1.511 3.316 -2.118", "Al 2.982 2.029 2.211", "Al -2.989 2.028 2.210", "Al -0.003 4.236 0.091", "Al 2.993 -2.206 2.223", "Al -2.999 -2.206 2.222", "Al -0.004 -0.101 4.351", "Ir -0.005 -0.853 -4.316", "Al 1.496 1.267 -4.252", "Al -1.507 1.267 -4.252"], "at_the_reference": ["Ni 0.000 0.000 0.000", "Ir -1.503 0.001 2.124", "Ir 1.503 -0.001 -2.124", "Ir 1.504 -0.001 2.123", "Ir -1.504 0.001 -2.123", "Ir 1.507 -2.128 0.001", "Ir -1.507 2.128 -0.001", "Ir 1.506 2.130 0.002", "Ir -1.506 -2.130 -0.002", "Al 0.000 -2.093 -2.094", "Al 0.000 2.093 2.094", "Al -0.001 -2.095 2.093", "Al 0.001 2.095 -2.093", "Al 2.963 0.001 -0.001", "Al -2.963 -0.001 0.001", "Al 2.991 -2.115 -2.114", "Al 2.991 2.115 2.115", "Al 2.989 2.117 -2.114", "Al -2.989 -2.117 2.114", "Al -2.991 -2.115 -2.115", "Al -2.991 2.115 2.114", "Al 2.991 -2.118 2.115", "Al -2.991 2.118 -2.115", "Al 0.000 -0.006 4.234", "Al 0.000 0.006 -4.234", "Al 0.000 4.234 0.000"]}, "notes_on_the_results": {"doubts": ["The two farthest sites differ by 0.030 eV, or 7% of the largest energy near the fault, so the reference is that uncertain.", "In PBEsol the largest moments at the main sites are 0, 0, 0 and 0 μB, unlike r²SCAN's, so its energies are of another magnetic state.", "In RPBE the largest moments at the main sites are 0.2, 0.29, 0 and 0.42 μB, unlike r²SCAN's, so its energies are of another magnetic state."]}, "run_times": ["r²SCAN relaxation of the perfect crystal, in the DFT code (2 atoms): 17 s on 8 vCPUs (AMD EPYC).", "a search of a boundary's structures on the learned potential PET-MAD (22 atoms): 32 s on 16 vCPUs (AMD EPYC).", "r²SCAN relaxation of a fault, with single points of it and of the perfect crystal, in the DFT code (22 atoms): 722 s on 16 vCPUs (AMD EPYC).", "a search of a guest's sites and forms on the learned potential PET-MAD (132 atoms): 52 s on 16 vCPUs (AMD EPYC).", "r²SCAN runs of the wide cell without a guest, in the DFT code, 2 runs (132 atoms): 610 to 1,190 s each on 16 vCPUs (AMD EPYC 9755, Intel Xeon).", "r²SCAN relaxation and single point of a guest at one site, in the DFT code, 5 runs (132 atoms): 170 to 364 s each on one H100.", "PBEsol search for the perfect crystal's volume, in the DFT code (2 atoms): 5 s on 8 vCPUs (AMD EPYC).", "PBEsol single points on r²SCAN's structures, in the DFT code, 4 runs (132 atoms): 30 to 45 s each on one H100.", "RPBE search for the perfect crystal's volume, in the DFT code (2 atoms): 6 s on 8 vCPUs (AMD EPYC).", "RPBE single points on r²SCAN's structures, in the DFT code (132 atoms): 1,693 s on 16 vCPUs (Intel Xeon).", "RPBE single points on r²SCAN's structures, in the DFT code, 3 runs (132 atoms): 45 to 56 s each on one H100."]}